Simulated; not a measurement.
{"material": "P6₃/mmc La(0001) on P-4m2 HgCdTe₂(112) [zincblende (110)]", "family": "metals on semiconductors and insulators", "design": {"substrate": "HgCdTe2", "film": "La", "fit": 1}, "method": "One abrupt interface between two stoichiometric slabs in vacuum, at 0 K, with the film strained to the substrate. Indices are on the axes of each space group's standard setting. Each crystal was relaxed beforehand in r²SCAN+rVV10 in VASP. The learned potential PET-MAD ranked its faces and endings, and with D3 chose the arrangement, and but for magnetic metals and some other magnets set the film's thinning and inner displacements and each slab's far face, which DFT holds as they are. r²SCAN+rVV10 in our DFT code (PAW, 480 eV, dipole correction) relaxed up to 6 Å on each side of the interface, and the same atoms of each slab alone, for up to three pairs of endings. The values are those of the pair with the highest work of separation less the cost of its two cuts, which is the potential's less what the bare slabs gain in DFT. Band edges are those of the unstrained bulk crystals in HSE06, plus any spin–orbit shift from r²SCAN in VASP, lined up by the atoms' potentials in each slab's middle, and followed to the interface along any field there.", "check_against_measurements": {"summary": "The barriers were compared with published measurements on 249 pairs, whatever face was measured and with a pair's two barriers related by its measured gap, and were 0.45 eV off for electrons and 0.53 for holes (root mean square), with the largest misses on wide gaps. Their differences between two substrates under one metal beat predicting none, though for electrons only narrowly without the gaps of over 5 eV, but those between two metals on one substrate didn't: they were 0.44 eV off against 0.38, though 70% of those measured at 0.2 eV or more had the right sign. The works were compared with those of 62 pairs, mostly from liquid drops on ceramics or glass and then raised by 28% (the median by which the solid metals' calculated surface energies exceed their liquids' measured surface tensions), and were 0.76 J/m² too high on average, most of all on nitrides, SiC and diamond, and their differences were worse than predicting none (1.04 against 0.54 J/m²). The dipole is unchecked. Where two metals' barriers were calculated to differ by 0.65 eV or more, the measured difference was typically a third of that, so a ranking of metals is the calculation's, and may not hold in real contacts. The 25 electron barriers that were calculated at 0.6 eV or less, with 1.5 eV or more for holes, were 0.5 eV too low on average. About a fifth of the library was added after this comparison: most of its magnets, ordered alloys and semimetals, every crystal of over 24 atoms, and those with Pr, Nd or a noble gas. Eleven electron barriers with those metals, seven of them Cr's, were then 0.77 eV off, or 0.43 without Cr on BN, which was 2.2 eV too low. Three more were stopped unfinished.", "properties": {"electron barrier": {"bar": "missed, with an error in a change of substrate of 0.63 eV, against a bar of 0.40 and 1.31 for predicting no change", "least_change_taken_as_resolved": "0.65 eV"}, "hole barrier": {"bar": "missed, with an error in a change of substrate of 0.80 eV, against a bar of 0.40 and 1.71 for predicting no change", "least_change_taken_as_resolved": "0.8 eV"}}, "failed": {"a barrier's change between two metals on one substrate": "an error of 0.44 eV, against a bar of 0.40 and 0.38 for predicting no change", "work of separation": "an error in a change of 1.04 J/m², against a bar of 0.45 and 0.54 for predicting no change"}}, "known_limit": "Against measurements of liquid metals on crystals with a gap, this method's works of separation did worse than predicting no change. They are those of ideal, clean faces, and can be many times the measured ones, above all on diamond, SiC and nitrides.", "warnings": ["Spin–orbit coupling may close or invert HgCdTe₂'s gap, which these edges don't allow for, so they may be out by a few tenths of an eV.", "HgCdTe₂ is a small ordered cell, which stands for a crystal whose mixed atoms are usually disordered. Its gap and band edges may differ from a random one's by a few tenths of an eV.", "Nothing tests how far the two crystals would react in time, or whether this interface could be grown. Other faces, endings or oxygen contents can give very different values."], "caution": "Some of these results are doubtful; see the notes after them.", "substrate": {"formula": "HgCdTe2", "space_group": "P-4m2", "lattice_lengths_A": [4.609, 4.609, 6.555], "face": "(112)", "cells_in_the_ending": 1, "outer_planes_before_relaxing": "HgCdTe₂, HgCdTe₂ at 2.3 Å", "on_the_relaxed_bare_face": "each element's outermost atom lies at a depth of 0.0 Å for Te, 0.8 Å for Hg and 0.9 Å for Cd", "hse06_gap_eV": 0.43, "r2scan_rvv10_gap_without_spin_orbit_coupling_eV": 0.29, "spin_orbit_coupling_included": true, "bare_ionisation_energy_eV": 5.16, "bare_electron_affinity_eV": 4.73}, "film": {"formula": "La", "space_group": "P6_3/mmc", "lattice_lengths_A": [3.75, 3.75, 11.956], "face": "(0001)", "cells_in_the_ending": 1, "outer_planes_before_relaxing": "La, La at 3.0 Å", "note": "The lattice lengths are the unstrained crystal's, and the bare levels the strained film's.", "bare_work_function_eV": 3.35}, "fit": "10 cells of La(0001) on 2 of HgCdTe₂(112), with [1-100] along [1-10], in 120.5 Å² and 120 atoms; the film is strained by +0.3% and −1.4% in the plane and +0.7% along its normal", "values": {"electron_barrier_eV": -0.52, "hole_barrier_eV": 0.95, "work_of_separation_J_per_m2": 1.81, "shortest_distance_across_A": 3.04, "interface_dipole_eV": -0.86}, "standard_errors": {"electron_barrier_eV": 0.52, "hole_barrier_eV": 0.52, "interface_dipole_eV": 0.52}, "definitions": {"electron_barrier_eV": "The substrate's conduction edge less the Fermi level.", "hole_barrier_eV": "The Fermi level less the substrate's valence edge.", "work_of_separation_J_per_m2": "The energy to part the interface into two relaxed slabs, with the film still strained.", "shortest_distance_across_A": "The shortest distance between an atom of the substrate and one of the film.", "interface_dipole_eV": "How far joining raises the film's levels against the substrate's, from where a common vacuum level puts them.", "standard_errors": "Rough allowances for tied endings, a field in a slab, charge in r²SCAN's bands or a semimetal's gap on the k-mesh. They aren't statistical, and leave out the method's own error."}, "search": ["the learned potential PET-MAD, with D3's dispersion, relaxed 32 placings, and has a work of separation of 1.89 J/m² for this one", "HgCdTe₂ ends, before relaxing and in one cell of its face, in HgCdTe₂, HgCdTe₂ at 2.3 Å", "La ends, before relaxing and in one cell of its face, in La, La at 3.0 Å", "HgCdTe₂'s indices are on its ordered cell's axes, and its (112) is the (110) face of its parent zincblende"], "other_endings": [], "bonding": "shortest distance across 3.04 Å (La–Hg, the film's atom first); contacts within 1.17 times their covalent radii and 0.7 Å of both atoms' shortest: La–Hg 6.6 per nm² at 3.04–3.66 Å, La–Te 14.1 per nm² at 3.14–3.54 Å, La–Cd 5.8 per nm² at 3.22–3.83 Å", "structure": {"cell_A": [[6.518, 0.0, 0.0], [0.0, 18.488, 0.0], [0.0, 0.0, 46.08]], "symbols": "Te Hg Cd Te Te Hg Cd Te Te Hg Cd Te Te Hg Cd Te Te Hg Cd Te Te Hg Cd Te Te Hg Cd Te Te Hg Cd Te Te Hg Cd Te Te Hg Cd Te Te Hg Cd Te Te Hg Cd Te Te Hg Cd Te Te Hg Cd Te Te Hg Cd Te Te Hg Cd Te Te Hg Cd Te Te Hg Cd Te Te Hg Cd Te Te Hg Cd Te La La La La La La La La La La La La La La La La La La La La La La La La La La La La La La La La La La La La La La La La", "substrate_atoms": 80, "positions_from_the_learned_potential_A": [[4.77, 6.88, 6.92], [6.07, 9.22, 7.74], [6.08, 4.57, 7.76], [4.72, 2.28, 6.96], [1.7, 4.58, 9.51], [3.41, 6.88, 9.36], [3.31, 2.25, 9.4], [1.68, 9.18, 9.51], [4.89, 2.23, 11.78], [0.0, 4.54, 11.78], [0.0, 9.17, 11.78], [4.89, 6.86, 11.79], [1.63, 9.17, 14.09], [3.26, 2.25, 14.09], [3.26, 6.87, 14.09], [1.63, 4.56, 14.1], [4.89, 6.88, 16.4], [0.0, 9.19, 16.4], [0.0, 4.57, 16.4], [4.89, 2.26, 16.41], [1.63, 4.58, 18.71], [3.26, 6.89, 18.72], [3.26, 2.27, 18.72], [1.63, 9.21, 18.72], [4.89, 2.28, 21.02], [0.0, 4.6, 21.03], [0.0, 9.22, 21.03], [4.89, 6.91, 21.03], [1.63, 9.23, 23.33], [3.26, 2.3, 23.34], [3.26, 6.92, 23.34], [1.63, 4.61, 23.34], [4.71, 6.89, 25.82], [6.17, 18.39, 25.26], [6.46, 4.64, 25.57], [4.77, 2.32, 25.8], [1.08, 4.65, 28.3], [4.35, 5.53, 28.54], [3.1, 2.09, 28.16], [1.13, 18.3, 27.88], [4.77, 16.13, 6.92], [6.07, 18.47, 7.74], [6.08, 13.81, 7.76], [4.72, 11.52, 6.96], [1.7, 13.82, 9.51], [3.41, 16.13, 9.36], [3.31, 11.49, 9.4], [1.68, 18.42, 9.51], [4.89, 11.47, 11.78], [0.0, 13.79, 11.78], [0.0, 18.41, 11.78], [4.89, 16.1, 11.79], [1.63, 18.42, 14.09], [3.26, 11.49, 14.09], [3.26, 16.11, 14.09], [1.63, 13.81, 14.1], [4.89, 16.12, 16.4], [0.0, 18.44, 16.4], [0.0, 13.81, 16.4], [4.89, 11.51, 16.41], [1.63, 13.82, 18.71], [3.26, 16.14, 18.72], [3.26, 11.52, 18.72], [1.63, 18.45, 18.72], [4.89, 11.52, 21.02], [0.0, 13.84, 21.03], [0.0, 18.46, 21.03], [4.89, 16.16, 21.03], [1.63, 18.47, 23.33], [3.26, 11.54, 23.34], [3.26, 16.16, 23.34], [1.63, 13.86, 23.34], [4.77, 16.0, 25.69], [6.51, 9.19, 25.45], [0.03, 13.76, 25.62], [4.74, 11.53, 25.83], [0.97, 13.62, 28.44], [3.56, 16.1, 28.36], [4.12, 12.85, 28.4], [1.7, 9.2, 27.85], [3.81, 9.17, 39.16], [5.99, 9.18, 36.39], [4.63, 10.84, 33.26], [4.96, 9.19, 28.21], [3.81, 12.87, 39.16], [5.99, 12.88, 36.39], [5.0, 14.89, 33.38], [5.85, 12.51, 31.06], [0.55, 11.02, 39.16], [2.73, 11.03, 36.39], [1.72, 12.75, 33.58], [2.15, 11.06, 30.35], [3.81, 16.57, 39.16], [5.99, 16.57, 36.39], [4.88, 18.47, 32.99], [6.25, 16.27, 29.97], [0.55, 14.72, 39.16], [2.73, 14.72, 36.39], [1.54, 16.63, 33.51], [2.83, 14.6, 31.04], [3.81, 1.78, 39.16], [5.99, 1.78, 36.39], [4.95, 3.38, 33.3], [6.06, 2.06, 29.5], [0.55, 18.42, 39.16], [2.73, 18.42, 36.39], [1.41, 1.83, 33.17], [2.89, 18.39, 30.63], [3.81, 5.48, 39.16], [5.99, 5.48, 36.39], [4.6, 7.47, 33.06], [6.03, 5.64, 31.12], [0.55, 3.63, 39.16], [2.73, 3.63, 36.39], [1.72, 5.6, 33.63], [2.87, 3.72, 30.96], [0.55, 7.33, 39.16], [2.73, 7.33, 36.39], [1.13, 9.14, 33.29], [2.17, 7.16, 30.21]], "relaxed_positions_A": [[4.77, 6.88, 6.92], [6.07, 9.22, 7.74], [6.08, 4.57, 7.76], [4.72, 2.28, 6.96], [1.7, 4.58, 9.51], [3.41, 6.88, 9.36], [3.31, 2.25, 9.4], [1.68, 9.18, 9.51], [4.89, 2.23, 11.78], [0.0, 4.54, 11.78], [0.0, 9.17, 11.78], [4.89, 6.86, 11.79], [1.63, 9.17, 14.09], [3.26, 2.25, 14.09], [3.26, 6.87, 14.09], [1.63, 4.56, 14.1], [4.89, 6.88, 16.4], [0.0, 9.19, 16.4], [0.0, 4.57, 16.4], [4.89, 2.26, 16.41], [1.63, 4.58, 18.71], [3.26, 6.89, 18.72], [3.26, 2.27, 18.72], [1.63, 9.21, 18.72], [4.89, 2.28, 21.02], [0.0, 4.6, 21.03], [0.0, 9.22, 21.03], [4.89, 6.91, 21.03], [1.63, 9.23, 23.33], [3.26, 2.3, 23.34], [3.26, 6.92, 23.34], [1.63, 4.61, 23.34], [4.61, 6.84, 25.85], [6.07, 18.46, 25.22], [6.5, 4.77, 25.62], [4.8, 2.41, 25.73], [1.11, 4.75, 28.38], [4.4, 5.71, 28.58], [3.17, 2.04, 28.1], [1.06, 18.33, 27.89], [4.77, 16.13, 6.92], [6.07, 18.47, 7.74], [6.08, 13.81, 7.76], [4.72, 11.52, 6.96], [1.7, 13.82, 9.51], [3.41, 16.13, 9.36], [3.31, 11.49, 9.4], [1.68, 18.42, 9.51], [4.89, 11.47, 11.78], [0.0, 13.79, 11.78], [0.0, 18.41, 11.78], [4.89, 16.1, 11.79], [1.63, 18.42, 14.09], [3.26, 11.49, 14.09], [3.26, 16.11, 14.09], [1.63, 13.81, 14.1], [4.89, 16.12, 16.4], [0.0, 18.44, 16.4], [0.0, 13.81, 16.4], [4.89, 11.51, 16.41], [1.63, 13.82, 18.71], [3.26, 16.14, 18.72], [3.26, 11.52, 18.72], [1.63, 18.45, 18.72], [4.89, 11.52, 21.02], [0.0, 13.84, 21.03], [0.0, 18.46, 21.03], [4.89, 16.16, 21.03], [1.63, 18.47, 23.33], [3.26, 11.54, 23.34], [3.26, 16.16, 23.34], [1.63, 13.86, 23.34], [4.8, 16.04, 25.68], [6.57, 9.26, 25.58], [-0.0, 13.72, 25.63], [4.58, 11.68, 25.87], [0.88, 13.56, 28.47], [3.51, 16.31, 28.29], [3.99, 12.97, 28.37], [1.89, 9.27, 27.99], [3.71, 9.28, 39.31], [5.89, 9.28, 36.53], [4.63, 11.03, 33.58], [5.1, 9.29, 28.23], [3.71, 12.98, 39.31], [5.89, 12.98, 36.53], [4.8, 14.94, 33.59], [5.69, 12.58, 31.08], [0.45, 11.13, 39.31], [2.63, 11.13, 36.53], [1.51, 12.89, 33.69], [2.21, 11.04, 30.58], [3.71, 16.68, 39.31], [5.89, 16.68, 36.53], [4.85, 18.53, 33.31], [6.2, 16.26, 29.9], [0.45, 14.83, 39.31], [2.63, 14.83, 36.53], [1.37, 16.7, 33.44], [2.76, 14.67, 30.91], [3.71, 1.89, 39.31], [5.89, 1.89, 36.53], [4.68, 3.59, 33.69], [6.15, 2.12, 29.58], [0.45, 18.52, 39.31], [2.63, 18.53, 36.53], [1.29, 1.97, 33.31], [2.85, 18.45, 30.69], [3.71, 5.58, 39.31], [5.89, 5.59, 36.53], [4.61, 7.71, 33.34], [6.01, 5.61, 31.19], [0.45, 3.73, 39.31], [2.63, 3.74, 36.53], [1.57, 5.66, 33.68], [2.96, 3.69, 30.86], [0.45, 7.43, 39.31], [2.63, 7.44, 36.53], [1.33, 9.21, 33.59], [2.25, 7.3, 30.4]], "largest_force_eV_per_A": 0.079}, "notes_on_the_results": {"warnings": ["The Fermi level has reached r²SCAN's own conduction band, whose carriers hold it back, so the barriers are less sure. The edges are read just behind the relaxed atoms.", "A negative barrier's size isn't reliable, since the edges were corrected after the charge had settled, and the k-mesh misses the band's extremum. It means that there is little or no barrier, and that the other is about the gap.", "The joined cell has rearranged, moving an atom of Hg in HgCdTe₂ by 1.8 Å and an atom of La in La by 2.3 Å, and another search could end elsewhere.", "The crystals have begun to react or mix, and the values include that. These atoms have lost at least half of their shortest bonds to their own crystal, and are bonded to the other: 1 Te of HgCdTe₂ (from Cd to La).", "In the joined cell, through much of the slab of La, some distances between neighbours have changed by about 0.4 Å beyond any strain, so it may no longer have the structure that is named."]}, "run_times": ["structure search with the learned potential PET-MAD and D3 (120 atoms): 246 s on 16 vCPUs (AMD EPYC).", "r²SCAN+rVV10 potentials and edges of a bulk crystal in our DFT code (4 atoms): 4 s on 16 vCPUs (AMD EPYC).", "HSE06 band edges of a bulk crystal in our DFT code (4 atoms): 8 s on 16 vCPUs (AMD EPYC).", "r²SCAN+rVV10 relaxation of a slab in our DFT code, 2 runs (80 to 120 atoms): 179 to 3,078 s each on 16 vCPUs (AMD EPYC).", "r²SCAN+rVV10 single point of a slab in our DFT code, 2 runs (80 to 120 atoms): 233 to 577 s each on 16 vCPUs (AMD EPYC, Intel Xeon).", "r²SCAN+rVV10 relaxation of a slab in our DFT code (40 atoms): 1,112 s on 16 vCPUs (AMD EPYC).", "r²SCAN+rVV10 single point of a slab in our DFT code (40 atoms): 166 s on 16 vCPUs (AMD EPYC)."]}